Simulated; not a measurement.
{"material": "P6₃mc CdSe(10-10) on Fm-3m Mg₂Sn(111)", "family": "junctions of semiconductors and insulators", "design": {"substrate": "Mg2Sn", "film": "CdSe", "fit": 1}, "method": "One abrupt interface between two stoichiometric slabs in vacuum, at 0 K, with the film strained to the substrate. Indices are on the axes of each space group's standard setting. Each crystal was relaxed beforehand in r²SCAN+rVV10 in VASP. The learned potential PET-MAD ranked its faces and endings, and with D3 chose the arrangement, and but for magnetic metals and some other magnets set the film's thinning and inner displacements and each slab's far face, which DFT holds as they are. r²SCAN+rVV10 in our DFT code (PAW, 480 eV, dipole correction) relaxed up to 6 Å on each side of the interface, and the same atoms of each slab alone, for up to three pairs of endings. The values are those of the pair with the highest work of separation less the cost of its two cuts, which is the potential's less what the bare slabs gain in DFT. Band edges are those of the unstrained bulk crystals in HSE06, plus any spin–orbit shift from r²SCAN in VASP, lined up by the atoms' potentials in each slab's middle, and followed to the interface along any field there.", "check_against_measurements": {"summary": "The valence offsets were compared with published measurements on 103 pairs, whatever face was measured, and the conduction offsets on 40, many of them derived from measured gaps. They were 0.91 and 0.93 eV off (root mean square). Half of the valence offsets were within 0.38 eV, but 19 missed by over 1 eV, and the worst by 3.9 eV. Sorted afterwards, those with a face that is said to be made neutral by a partly filled plane, or with a warning of a field, did no better than predicting no change, and those with a gap of over 6 eV were about 1.2 eV off. The work and the dipole are unchecked. About a fifth of the library was added after this comparison: most of its magnets, ordered alloys and semimetals, every crystal of over 24 atoms, and those with Pr, Nd or a noble gas.", "properties": {"valence offset": {"bar": "missed, with a mean error in a change of 0.92 eV, against a bar of 0.35 and 1.76 for predicting no change", "least_change_taken_as_resolved": "0.95 eV"}, "conduction offset": {"bar": "missed, with a mean error in a change of 0.70 eV, against a bar of 0.35 and 1.42 for predicting no change", "least_change_taken_as_resolved": "0.95 eV"}}}, "known_limit": "Our DFT code often warns that a k-mesh, which is shifted off Γ, lacks the crystal's symmetry. For 107 bulk crystals with that warning, the HSE06 gaps were within 0.1 eV of VASP's. Its effect on the slabs is untested.", "warnings": ["Nothing tests how far the two crystals would react in time, or whether this interface could be grown. Other faces, endings or oxygen contents can give very different values."], "caution": "Some of these results are doubtful; see the notes after them.", "substrate": {"formula": "Mg2Sn", "space_group": "Fm-3m", "lattice_lengths_A": [6.737, 6.737, 6.737], "face": "(111)", "cells_in_the_ending": 1, "outer_planes_before_relaxing": "Mg, Sn at 1.0 Å, Mg at 1.9 Å", "on_the_relaxed_bare_face": "each element's outermost atom lies at a depth of 0.0 Å for Mg and 0.6 Å for Sn", "hse06_gap_eV": 0.04, "r2scan_rvv10_gap_without_spin_orbit_coupling_eV": 0.2, "spin_orbit_coupling_included": true, "bare_ionisation_energy_eV": 3.22, "bare_electron_affinity_eV": 3.17}, "film": {"formula": "CdSe", "space_group": "P6_3mc", "lattice_lengths_A": [4.328, 4.328, 7.049], "face": "(10-10)", "cells_in_the_ending": 1, "outer_planes_before_relaxing": "CdSe, CdSe at 1.2 Å", "on_the_relaxed_bare_face": "each element's outermost atom lies at a depth of 0.0 Å for Se and 0.9 Å for Cd", "note": "The lattice lengths are the unstrained crystal's, and the bare levels the strained film's.", "hse06_gap_eV": 1.46, "r2scan_rvv10_gap_without_spin_orbit_coupling_eV": 1.08, "spin_orbit_coupling_included": true, "bare_ionisation_energy_eV": 6.21, "bare_electron_affinity_eV": 4.75}, "fit": "2 cells of CdSe(10-10) on 3 of Mg₂Sn(111), with [1-213] along [1-21], in 59.0 Å² and 102 atoms; the film is strained by +1.4% and −4.7% in the plane and +2.0% along its normal", "values": {"valence_offset_eV": -1.49, "conduction_offset_eV": -0.07, "work_of_separation_J_per_m2": 0.69, "shortest_distance_across_A": 2.56, "interface_dipole_eV": 1.51, "alignment": "a broken gap (type III), with the lower conduction edge in CdSe and the higher valence edge in Mg₂Sn"}, "standard_errors": {"valence_offset_eV": 0.2, "conduction_offset_eV": 0.2, "interface_dipole_eV": 0.2}, "definitions": {"valence_offset_eV": "The film's valence edge less the substrate's.", "conduction_offset_eV": "The film's conduction edge less the substrate's.", "work_of_separation_J_per_m2": "The energy to part the interface into two relaxed slabs, with the film still strained.", "shortest_distance_across_A": "The shortest distance between an atom of the substrate and one of the film.", "interface_dipole_eV": "How far joining raises the film's levels against the substrate's, from where a common vacuum level puts them.", "standard_errors": "Rough allowances for tied endings, a field in a slab, charge in r²SCAN's bands or a semimetal's gap on the k-mesh. They aren't statistical, and leave out the method's own error."}, "search": ["the learned potential PET-MAD, with D3's dispersion, relaxed 32 placings, and has a work of separation of 0.74 J/m² for this one", "Mg₂Sn ends, before relaxing and in one cell of its face, in Mg, Sn at 1.0 Å, Mg at 1.9 Å", "CdSe ends, before relaxing and in one cell of its face, in CdSe, CdSe at 1.2 Å"], "other_endings": [], "bonding": "shortest distance across 2.56 Å (Se–Mg, the film's atom first); contacts within 1.17 times their covalent radii and 0.7 Å of both atoms' shortest: Se–Mg 3.4 per nm² at 2.56–2.57 Å, Cd–Sn 3.4 per nm² at 2.89–2.90 Å, Cd–Mg 3.4 per nm² at 2.98–3.22 Å", "structure": {"cell_A": [[0.0, 8.252, 0.0], [-7.146, -4.126, 0.0], [0.0, 0.0, 57.6]], "symbols": "Mg Sn Mg Mg Sn Mg Mg Sn Mg Mg Sn Mg Mg Sn Mg Mg Sn Mg Mg Sn Mg Mg Sn Mg Mg Sn Mg Mg Sn Mg Mg Sn Mg Mg Sn Mg Mg Sn Mg Mg Sn Mg Mg Sn Mg Mg Sn Mg Mg Sn Mg Mg Sn Mg Cd Se Cd Se Cd Se Cd Se Cd Se Cd Se Cd Se Cd Se Cd Se Cd Se Cd Se Cd Se Cd Se Cd Se Cd Se Cd Se Cd Se Cd Se Cd Se Cd Se Cd Se Cd Se Cd Se Cd Se", "substrate_atoms": 54, "positions_from_the_learned_potential_A": [[-4.76, -0.0, 6.92], [-2.38, 1.37, 7.57], [-4.76, 2.75, 8.66], [-2.38, 1.37, 10.54], [-4.76, 2.75, 11.55], [-4.76, 0.0, 12.52], [-4.76, 2.75, 14.46], [-4.76, 0.0, 15.44], [-2.38, 1.38, 16.41], [-4.76, 0.0, 18.35], [-2.38, 1.38, 19.33], [-4.76, 2.75, 20.3], [-2.38, 1.38, 22.24], [-4.76, 2.75, 23.22], [-4.76, -0.01, 24.19], [-4.79, 2.73, 26.15], [-4.75, -0.06, 27.14], [-2.37, 1.4, 28.0], [-7.14, 4.13, 6.92], [-4.76, 5.5, 7.57], [-7.14, -1.38, 8.66], [-4.76, 5.5, 10.54], [-7.15, -1.38, 11.55], [0.0, 0.0, 12.52], [-7.15, -1.38, 14.46], [0.0, 0.0, 15.44], [-4.76, -2.75, 16.41], [0.0, 0.0, 18.35], [-4.76, -2.75, 19.33], [-7.15, -1.38, 20.3], [-4.76, -2.75, 22.24], [-0.0, 2.75, 23.22], [-0.02, 8.23, 24.22], [-7.14, -1.41, 26.16], [-0.08, 8.18, 27.08], [-4.91, 5.34, 27.98], [-2.38, 4.13, 6.92], [-0.0, 5.5, 7.57], [-2.38, 6.87, 8.66], [-7.14, 1.37, 10.54], [-2.38, 6.88, 11.55], [-2.38, 4.13, 12.52], [-2.38, 6.88, 14.46], [-2.38, 4.13, 15.44], [-0.0, 5.5, 16.41], [-2.38, 4.13, 18.35], [0.0, 5.5, 19.33], [-2.38, 6.88, 20.3], [0.0, 5.5, 22.24], [-2.38, 6.88, 23.22], [-2.37, 4.16, 24.18], [-2.38, 6.86, 26.1], [-2.35, 4.18, 27.1], [-6.96, 1.43, 28.2], [-6.77, 3.51, 49.78], [-0.8, 5.61, 50.68], [-2.93, 6.04, 49.24], [-4.28, 3.69, 49.06], [-4.74, 2.9, 46.56], [-6.06, 0.61, 46.7], [-1.14, 5.01, 45.32], [-2.47, 2.71, 45.28], [-6.5, 3.98, 42.8], [-0.68, 5.81, 42.84], [-2.93, 6.04, 41.5], [-4.25, 3.75, 41.45], [-4.72, 2.94, 38.98], [-6.04, 0.65, 39.02], [-1.14, 5.01, 37.68], [-2.47, 2.71, 37.63], [-6.5, 3.98, 35.15], [-0.68, 5.81, 35.2], [-2.92, 6.07, 33.83], [-4.23, 3.76, 33.88], [-4.92, 2.82, 31.55], [-6.49, 0.78, 31.11], [-2.13, 4.72, 29.94], [-2.59, 2.19, 30.42], [-3.2, 1.45, 49.78], [-4.37, -0.58, 50.68], [-6.5, -0.14, 49.24], [-0.71, 1.63, 49.06], [-1.17, 0.84, 46.56], [-2.49, 6.8, 46.7], [-4.72, -1.18, 45.32], [-6.04, -3.47, 45.28], [-2.93, 1.91, 42.8], [-4.25, -0.38, 42.84], [-6.5, -0.15, 41.5], [-0.68, 1.68, 41.45], [-1.14, 0.88, 38.98], [-2.47, -1.41, 39.02], [-4.72, -1.18, 37.68], [-6.04, -3.47, 37.63], [-2.93, 1.91, 35.15], [-4.25, -0.38, 35.2], [-6.48, -0.09, 33.78], [-0.63, 1.74, 33.88], [-0.66, 0.73, 31.45], [-2.33, -1.34, 31.38], [-4.43, -0.45, 30.04], [-5.41, -3.07, 30.48]], "relaxed_positions_A": [[-4.76, -0.0, 6.92], [-2.38, 1.37, 7.57], [-4.76, 2.75, 8.66], [-2.38, 1.37, 10.54], [-4.76, 2.75, 11.55], [-4.76, 0.0, 12.52], [-4.76, 2.75, 14.46], [-4.76, 0.0, 15.44], [-2.38, 1.38, 16.41], [-4.76, 0.0, 18.35], [-2.38, 1.38, 19.33], [-4.76, 2.75, 20.3], [-2.38, 1.38, 22.24], [-4.76, 2.75, 23.22], [-4.75, -0.02, 24.18], [-4.79, 2.74, 26.16], [-4.74, -0.06, 27.17], [-2.36, 1.42, 28.01], [-7.14, 4.13, 6.92], [-4.76, 5.5, 7.57], [-7.14, -1.38, 8.66], [-4.76, 5.5, 10.54], [-7.15, -1.38, 11.55], [0.0, 0.0, 12.52], [-7.15, -1.38, 14.46], [0.0, 0.0, 15.44], [-4.76, -2.75, 16.41], [0.0, 0.0, 18.35], [-4.76, -2.75, 19.33], [-7.15, -1.38, 20.3], [-4.76, -2.75, 22.24], [0.0, 2.75, 23.22], [-0.02, 8.23, 24.2], [-7.15, -1.41, 26.17], [-0.08, 8.19, 27.07], [-4.91, 5.33, 28.01], [-2.38, 4.13, 6.92], [-0.0, 5.5, 7.57], [-2.38, 6.87, 8.66], [-7.14, 1.37, 10.54], [-2.38, 6.88, 11.55], [-2.38, 4.13, 12.52], [-2.38, 6.88, 14.46], [-2.38, 4.13, 15.44], [0.0, 5.5, 16.41], [-2.38, 4.13, 18.35], [0.0, 5.5, 19.33], [-2.38, 6.88, 20.3], [0.0, 5.5, 22.24], [-2.38, 6.88, 23.22], [-2.36, 4.16, 24.16], [-2.38, 6.87, 26.09], [-2.35, 4.2, 27.11], [-6.99, 1.44, 28.14], [-6.78, 3.49, 49.79], [-0.81, 5.58, 50.69], [-2.94, 6.02, 49.25], [-4.29, 3.66, 49.07], [-4.75, 2.87, 46.58], [-6.07, 0.59, 46.72], [-1.15, 4.98, 45.33], [-2.47, 2.69, 45.29], [-6.51, 3.95, 42.81], [-0.69, 5.78, 42.86], [-2.94, 6.01, 41.51], [-4.26, 3.72, 41.47], [-4.72, 2.92, 38.99], [-6.05, 0.63, 39.03], [-1.15, 4.98, 37.69], [-2.47, 2.69, 37.64], [-6.51, 3.95, 35.17], [-0.69, 5.78, 35.21], [-2.93, 6.05, 33.82], [-4.23, 3.74, 33.91], [-4.92, 2.83, 31.55], [-6.48, 0.76, 31.18], [-2.06, 4.72, 29.95], [-2.59, 2.2, 30.44], [-3.2, 1.42, 49.79], [-4.38, -0.61, 50.69], [-6.51, -0.17, 49.25], [-0.72, 1.6, 49.07], [-1.17, 0.81, 46.58], [-2.5, 6.78, 46.72], [-4.73, -1.21, 45.33], [-6.05, -3.5, 45.29], [-2.94, 1.88, 42.81], [-4.26, -0.41, 42.86], [-6.51, -0.18, 41.51], [-0.69, 1.66, 41.47], [-1.15, 0.85, 38.99], [-2.48, -1.44, 39.03], [-4.73, -1.21, 37.69], [-6.05, -3.5, 37.64], [-2.94, 1.88, 35.17], [-4.26, -0.41, 35.21], [-6.48, -0.11, 33.77], [-0.63, 1.71, 33.91], [-0.68, 0.74, 31.47], [-2.35, -1.34, 31.39], [-4.44, -0.45, 30.02], [-5.44, -3.06, 30.52]], "largest_force_eV_per_A": 0.05}, "notes_on_the_results": {"warnings": ["r²SCAN all but closes Mg₂Sn's gap, so its edges are less sure.", "In r²SCAN's narrower gaps the two crystals' bands overlap, so charge that passes between them may make the offsets too small."]}, "run_times": ["structure search with the learned potential PET-MAD and D3 (102 atoms): 148 s on 16 vCPUs (AMD EPYC).", "r²SCAN+rVV10 potentials and edges of a bulk crystal in our DFT code, 2 runs (3 to 4 atoms): 4 to 6 s each on 16 vCPUs (AMD EPYC).", "HSE06 band edges of a bulk crystal in our DFT code, 2 runs (3 to 4 atoms): 6 to 26 s each on 16 vCPUs (AMD EPYC, Intel Xeon).", "r²SCAN+rVV10 relaxation of a slab in our DFT code, 3 runs (48 to 102 atoms): 25 to 165 s each on 16 vCPUs (AMD EPYC).", "r²SCAN+rVV10 single point of a slab in our DFT code, 3 runs (48 to 102 atoms): 81 to 280 s each on 16 vCPUs (Intel Xeon)."]}